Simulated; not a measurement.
{"material": "Cc Ga₂Se₃(010) on F-43m GaN(110)", "family": "junctions of semiconductors and insulators", "design": {"substrate": "GaN F-43m", "film": "Ga2Se3", "fit": 1}, "method": "One abrupt interface between two stoichiometric slabs in vacuum, at 0 K, with the film strained to the substrate. Indices are on the axes of each space group's standard setting. Each crystal was relaxed beforehand in r²SCAN+rVV10 in VASP. The learned potential PET-MAD ranked its faces and endings, and with D3 chose the arrangement, and but for magnetic metals and some other magnets set the film's thinning and inner displacements and each slab's far face, which DFT holds as they are. r²SCAN+rVV10 in our DFT code (PAW, 480 eV, dipole correction) relaxed up to 6 Å on each side of the interface, and the same atoms of each slab alone, for up to three pairs of endings. The values are those of the pair with the highest work of separation less the cost of its two cuts, which is the potential's less what the bare slabs gain in DFT. Band edges are those of the unstrained bulk crystals in HSE06, plus any spin–orbit shift from r²SCAN in VASP, lined up by the atoms' potentials in each slab's middle, and followed to the interface along any field there.", "check_against_measurements": {"summary": "The valence offsets were compared with published measurements on 103 pairs, whatever face was measured, and the conduction offsets on 40, many of them derived from measured gaps. They were 0.91 and 0.93 eV off (root mean square). Half of the valence offsets were within 0.38 eV, but 19 missed by over 1 eV, and the worst by 3.9 eV. Sorted afterwards, those with a face that is said to be made neutral by a partly filled plane, or with a warning of a field, did no better than predicting no change, and those with a gap of over 6 eV were about 1.2 eV off. The work and the dipole are unchecked. About a fifth of the library was added after this comparison: most of its magnets, ordered alloys and semimetals, every crystal of over 24 atoms, and those with Pr, Nd or a noble gas.", "properties": {"valence offset": {"bar": "missed, with a mean error in a change of 0.92 eV, against a bar of 0.35 and 1.76 for predicting no change", "least_change_taken_as_resolved": "0.95 eV"}, "conduction offset": {"bar": "missed, with a mean error in a change of 0.70 eV, against a bar of 0.35 and 1.42 for predicting no change", "least_change_taken_as_resolved": "0.95 eV"}}}, "known_limit": "Our DFT code often warns that a k-mesh, which is shifted off Γ, lacks the crystal's symmetry. For 107 bulk crystals with that warning, the HSE06 gaps were within 0.1 eV of VASP's. Its effect on the slabs is untested.", "warnings": ["Nothing tests how far the two crystals would react in time, or whether this interface could be grown. Other faces, endings or oxygen contents can give very different values."], "caution": "Some of these results are doubtful; see the notes after them.", "substrate": {"formula": "GaN", "space_group": "F-43m", "lattice_lengths_A": [4.497, 4.497, 4.497], "face": "(110)", "cells_in_the_ending": 1, "outer_planes_before_relaxing": "GaN, GaN at 1.6 Å", "on_the_relaxed_bare_face": "each element's outermost atom lies at a depth of 0.0 Å for N and 0.2 Å for Ga", "hse06_gap_eV": 3.0, "r2scan_rvv10_gap_without_spin_orbit_coupling_eV": 2.14, "spin_orbit_coupling_included": true, "bare_ionisation_energy_eV": 6.66, "bare_electron_affinity_eV": 3.66}, "film": {"formula": "Ga2Se3", "space_group": "Cc", "lattice_lengths_A": [6.68, 11.665, 6.658], "face": "(010)", "cells_in_the_ending": 1, "outer_planes_before_relaxing": "GaSe₂, Ga₂Se₂ at 2.0 Å", "on_the_relaxed_bare_face": "each element's outermost atom lies at a depth of 0.0 Å for Se and 0.6 Å for Ga", "note": "The lattice lengths are the unstrained crystal's, and the bare levels the strained film's.", "hse06_gap_eV": 2.06, "r2scan_rvv10_gap_without_spin_orbit_coupling_eV": 1.6, "spin_orbit_coupling_included": true, "bare_ionisation_energy_eV": 5.81, "bare_electron_affinity_eV": 3.76}, "fit": "2 cells of Ga₂Se₃(010) on 6 of GaN(110), with [101] along [1-1-1], in 85.8 Å² and 224 atoms; the film is strained by +1.7% and +0.2% in the plane and −0.5% along its normal", "values": {"valence_offset_eV": 0.63, "conduction_offset_eV": -0.32, "work_of_separation_J_per_m2": 0.86, "shortest_distance_across_A": 1.92, "interface_dipole_eV": -0.22, "alignment": "straddling (type I), with the lower conduction edge in Ga₂Se₃ and the higher valence edge in Ga₂Se₃"}, "standard_errors": {}, "definitions": {"valence_offset_eV": "The film's valence edge less the substrate's.", "conduction_offset_eV": "The film's conduction edge less the substrate's.", "work_of_separation_J_per_m2": "The energy to part the interface into two relaxed slabs, with the film still strained.", "shortest_distance_across_A": "The shortest distance between an atom of the substrate and one of the film.", "interface_dipole_eV": "How far joining raises the film's levels against the substrate's, from where a common vacuum level puts them."}, "search": ["the learned potential PET-MAD, with D3's dispersion, relaxed 32 placings, and has a work of separation of 0.78 J/m² for this one", "GaN ends, before relaxing and in one cell of its face, in GaN, GaN at 1.6 Å", "Ga₂Se₃ ends, before relaxing and in one cell of its face, in GaSe₂, Ga₂Se₂ at 2.0 Å"], "other_endings": [], "bonding": "shortest distance across 1.92 Å (Se–N, the film's atom first); contacts within 1.17 times their covalent radii and 0.7 Å of both atoms' shortest: Se–N 1.2 per nm² at 1.92 Å, Ga–N 2.3 per nm² at 1.94–2.08 Å, Se–Ga 2.3 per nm² at 2.42–2.50 Å, Ga–Ga 1.2 per nm² at 2.46 Å", "structure": {"cell_A": [[6.359, 4.497, 0.0], [-6.359, 8.993, 0.0], [0.0, 0.0, 56.0]], "symbols": "Ga N Ga N Ga N Ga N Ga N Ga N Ga N Ga N Ga N Ga N Ga N Ga N Ga N Ga N Ga N Ga N Ga N Ga N Ga N Ga N Ga N Ga N Ga N Ga N Ga N Ga N Ga N Ga N Ga N Ga N Ga N Ga N Ga N Ga N Ga N Ga N Ga N Ga N Ga N Ga N Ga N Ga N Ga N Ga N Ga N Ga N Ga N Ga N Ga N Ga N Ga N Ga N Ga N Ga N Ga N Ga N Ga N Ga N Ga N Ga N Ga N Ga N Ga N Ga N Ga N Ga N Ga N Ga N Ga N Ga N Ga N Ga N Se Se Ga Se Ga Ga Se Ga Se Se Se Se Ga Se Ga Ga Se Ga Se Se Se Se Ga Se Ga Ga Se Ga Se Se Se Se Ga Se Ga Ga Se Ga Se Se Se Se Ga Se Ga Ga Se Ga Se Se Se Se Ga Se Ga Ga Se Ga Se Se Se Se Ga Se Ga Ga Se Ga Se Se Se Se Ga Se Ga Ga Se Ga Se Se", "substrate_atoms": 144, "positions_from_the_learned_potential_A": [[-1.59, 6.96, 7.78], [0.0, 7.86, 7.55], [-3.18, 4.51, 9.11], [-1.59, 5.61, 9.15], [-1.59, 6.75, 10.76], [-3.18, 7.88, 10.73], [-3.18, 4.5, 12.33], [-1.59, 5.62, 12.33], [-1.59, 6.74, 13.92], [-3.18, 7.87, 13.92], [-0.0, 4.5, 15.5], [-1.59, 5.62, 15.5], [-1.59, 6.74, 17.09], [-0.0, 7.87, 17.09], [-3.18, 4.5, 18.68], [-1.59, 5.62, 18.68], [-1.59, 6.75, 20.27], [-3.18, 7.87, 20.28], [-3.18, 4.5, 21.86], [-1.59, 5.63, 21.88], [-1.59, 6.8, 23.45], [-3.19, 7.9, 23.5], [-3.2, 4.71, 24.93], [-1.57, 5.71, 25.15], [-1.59, 11.46, 7.78], [0.0, 12.35, 7.55], [-3.18, 9.01, 9.11], [-1.59, 10.11, 9.15], [-1.59, 11.25, 10.76], [3.18, 3.38, 10.73], [-3.18, 8.99, 12.33], [-1.59, 10.12, 12.33], [-1.59, 11.24, 13.92], [3.18, 3.37, 13.92], [-0.0, 8.99, 15.5], [-1.59, 10.12, 15.5], [-1.59, 11.24, 17.09], [-0.0, 12.37, 17.09], [-3.18, 8.99, 18.68], [-1.59, 10.12, 18.68], [-1.59, 11.24, 20.25], [3.18, 3.36, 20.26], [-3.2, 8.98, 21.87], [-1.6, 10.08, 21.82], [-1.58, 11.23, 23.34], [3.18, 3.31, 23.4], [-3.28, 9.14, 25.05], [-1.56, 10.17, 25.0], [1.59, 2.47, 7.78], [3.18, 3.36, 7.55], [0.0, 0.02, 9.11], [-4.77, 10.11, 9.15], [1.59, 2.26, 10.76], [0.0, 3.38, 10.73], [0.0, 0.0, 12.33], [1.59, 1.12, 12.33], [1.59, 2.25, 13.92], [0.0, 3.37, 13.92], [-3.18, 8.99, 15.5], [1.59, 1.12, 15.5], [1.59, 2.25, 17.09], [3.18, 3.37, 17.09], [0.0, 0.0, 18.68], [1.59, 1.12, 18.68], [1.59, 2.25, 20.27], [-0.0, 3.38, 20.28], [0.01, 0.01, 21.82], [1.58, 1.13, 21.85], [1.55, 2.23, 23.48], [-0.04, 3.37, 23.46], [-6.32, 8.96, 24.91], [1.5, 1.13, 25.03], [1.59, 6.96, 7.78], [3.18, 7.86, 7.55], [0.0, 4.51, 9.11], [1.59, 5.61, 9.15], [1.59, 6.75, 10.76], [0.0, 7.88, 10.73], [-0.0, 4.5, 12.33], [1.59, 5.62, 12.33], [1.59, 6.74, 13.92], [0.0, 7.87, 13.92], [3.18, 4.5, 15.5], [1.59, 5.62, 15.5], [1.59, 6.74, 17.09], [3.18, 7.87, 17.09], [-0.0, 4.5, 18.68], [1.59, 5.62, 18.68], [1.59, 6.75, 20.25], [0.0, 7.86, 20.26], [0.0, 4.51, 21.86], [1.59, 5.63, 21.82], [1.59, 6.76, 23.43], [-0.0, 7.87, 23.41], [-0.02, 4.58, 24.98], [1.58, 5.49, 24.81], [-4.77, 6.96, 7.78], [-3.18, 7.86, 7.55], [0.0, 9.01, 9.11], [1.59, 10.11, 9.15], [-4.77, 6.75, 10.76], [0.0, 12.38, 10.73], [-0.0, 8.99, 12.33], [1.59, 10.12, 12.33], [1.59, 11.24, 13.92], [0.0, 12.37, 13.92], [-3.18, 4.5, 15.5], [1.59, 10.12, 15.5], [-4.77, 6.74, 17.09], [-3.18, 7.87, 17.09], [-0.0, 8.99, 18.68], [1.59, 10.12, 18.68], [-4.77, 6.74, 20.27], [-0.01, 12.36, 20.26], [0.02, 8.99, 21.84], [1.6, 10.12, 21.85], [1.59, 11.21, 23.49], [0.0, 12.32, 23.37], [0.04, 8.93, 25.08], [1.54, 10.06, 25.02], [-1.59, 2.47, 7.78], [0.0, 3.36, 7.55], [3.18, 4.51, 9.11], [4.77, 5.61, 9.15], [-1.59, 2.26, 10.76], [3.18, 7.88, 10.73], [3.18, 4.5, 12.33], [4.77, 5.62, 12.33], [4.77, 6.74, 13.92], [3.18, 7.87, 13.92], [6.36, 4.5, 15.5], [4.77, 5.62, 15.5], [-1.59, 2.25, 17.09], [-0.0, 3.37, 17.09], [3.18, 4.5, 18.68], [4.77, 5.62, 18.68], [-1.59, 2.25, 20.28], [3.18, 7.87, 20.28], [3.16, 4.5, 21.82], [4.76, 5.61, 21.88], [-1.59, 2.26, 23.46], [3.2, 7.88, 23.51], [3.17, 4.57, 24.82], [4.81, 5.55, 25.04], [5.82, 4.74, 48.45], [2.84, 2.53, 48.29], [1.66, 7.33, 47.83], [-0.5, 10.41, 46.49], [1.94, 10.34, 46.38], [5.18, 5.76, 46.4], [2.71, 5.9, 46.21], [-1.18, 11.65, 44.48], [6.0, 4.84, 44.39], [2.71, 2.41, 44.38], [-0.47, 10.28, 42.55], [2.86, 5.95, 42.53], [1.98, 10.53, 42.48], [5.87, 4.8, 40.68], [-4.4, 9.19, 40.61], [-1.22, 11.44, 40.53], [2.69, 2.55, 40.46], [-1.2, 8.28, 38.66], [-0.32, 10.45, 38.61], [2.71, 5.78, 38.59], [5.89, 4.66, 36.75], [2.86, 2.58, 36.73], [1.98, 7.15, 36.68], [-0.49, 10.42, 34.87], [1.96, 10.32, 34.81], [5.14, 5.82, 34.73], [2.69, 5.93, 34.66], [-1.2, 11.65, 32.85], [6.04, 4.82, 32.8], [2.71, 2.41, 32.78], [-0.42, 10.34, 30.82], [2.89, 5.9, 31.12], [-4.3, 6.16, 30.93], [5.98, 4.86, 28.71], [-4.22, 9.18, 28.85], [-1.22, 11.62, 28.9], [2.72, 2.61, 28.87], [-1.03, 7.23, 26.49], [-1.28, 11.56, 26.3], [2.58, 6.5, 27.12], [-0.54, 6.99, 48.45], [2.84, 9.27, 48.29], [-4.7, 9.58, 47.83], [-0.5, 3.66, 46.49], [1.94, 3.59, 46.38], [-1.18, 8.01, 46.4], [-3.65, 8.15, 46.21], [-1.18, 4.9, 44.48], [-0.36, 7.09, 44.39], [2.71, 9.15, 44.38], [-0.47, 3.53, 42.55], [-3.5, 8.2, 42.53], [1.98, 3.78, 42.48], [-0.49, 7.05, 40.68], [1.96, 6.95, 40.61], [-1.22, 4.7, 40.53], [2.69, 9.3, 40.46], [5.16, 6.03, 38.66], [-0.32, 3.7, 38.61], [-3.65, 8.03, 38.59], [-0.47, 6.91, 36.75], [2.86, 9.32, 36.73], [-4.38, 9.4, 36.68], [-0.49, 3.68, 34.87], [1.96, 3.57, 34.81], [-1.22, 8.07, 34.73], [-3.67, 8.17, 34.66], [-1.2, 4.91, 32.85], [-0.32, 7.07, 32.8], [2.71, 9.15, 32.78], [-0.48, 3.48, 30.97], [-3.61, 8.38, 30.99], [1.97, 3.77, 30.91], [-0.49, 7.03, 29.01], [1.97, 7.01, 29.3], [-1.2, 4.76, 29.03], [2.7, 9.37, 28.98], [4.87, 6.23, 26.86], [-0.02, 3.56, 27.25], [-3.45, 7.79, 27.04]], "relaxed_positions_A": [[-1.59, 6.96, 7.78], [0.0, 7.86, 7.55], [-3.18, 4.51, 9.11], [-1.59, 5.61, 9.15], [-1.59, 6.75, 10.76], [-3.18, 7.88, 10.73], [-3.18, 4.5, 12.33], [-1.59, 5.62, 12.33], [-1.59, 6.74, 13.92], [-3.18, 7.87, 13.92], [0.0, 4.5, 15.5], [-1.59, 5.62, 15.5], [-1.59, 6.74, 17.09], [0.0, 7.87, 17.09], [-3.18, 4.5, 18.68], [-1.59, 5.62, 18.68], [-1.59, 6.75, 20.28], [-3.18, 7.87, 20.28], [-3.18, 4.5, 21.87], [-1.6, 5.63, 21.89], [-1.59, 6.79, 23.46], [-3.18, 7.9, 23.51], [-3.21, 4.67, 24.99], [-1.57, 5.71, 25.16], [-1.59, 11.46, 7.78], [0.0, 12.35, 7.55], [-3.18, 9.01, 9.11], [-1.59, 10.11, 9.15], [-1.59, 11.25, 10.76], [3.18, 3.38, 10.73], [-3.18, 8.99, 12.33], [-1.59, 10.12, 12.33], [-1.59, 11.24, 13.92], [3.18, 3.37, 13.92], [0.0, 8.99, 15.5], [-1.59, 10.12, 15.5], [-1.59, 11.24, 17.09], [0.0, 12.37, 17.09], [-3.18, 8.99, 18.68], [-1.59, 10.12, 18.68], [-1.59, 11.23, 20.26], [3.18, 3.36, 20.26], [-3.2, 8.98, 21.88], [-1.59, 10.08, 21.83], [-1.57, 11.23, 23.36], [3.19, 3.31, 23.4], [-3.27, 9.15, 25.06], [-1.56, 10.17, 25.02], [1.59, 2.47, 7.78], [3.18, 3.36, 7.55], [0.0, 0.02, 9.11], [-4.77, 10.11, 9.15], [1.59, 2.26, 10.76], [0.0, 3.38, 10.73], [0.0, 0.0, 12.33], [1.59, 1.12, 12.33], [1.59, 2.25, 13.92], [0.0, 3.37, 13.92], [-3.18, 8.99, 15.5], [1.59, 1.12, 15.5], [1.59, 2.25, 17.09], [3.18, 3.37, 17.09], [0.0, 0.0, 18.68], [1.59, 1.12, 18.68], [1.59, 2.25, 20.27], [-0.0, 3.38, 20.28], [0.01, 0.0, 21.83], [1.58, 1.13, 21.85], [1.55, 2.24, 23.48], [-0.04, 3.37, 23.46], [-6.31, 8.98, 24.89], [1.5, 1.14, 25.03], [1.59, 6.96, 7.78], [3.18, 7.86, 7.55], [0.0, 4.51, 9.11], [1.59, 5.61, 9.15], [1.59, 6.75, 10.76], [0.0, 7.88, 10.73], [0.0, 4.5, 12.33], [1.59, 5.62, 12.33], [1.59, 6.74, 13.92], [0.0, 7.87, 13.92], [3.18, 4.5, 15.5], [1.59, 5.62, 15.5], [1.59, 6.74, 17.09], [3.18, 7.87, 17.09], [0.0, 4.5, 18.68], [1.59, 5.62, 18.68], [1.59, 6.75, 20.25], [-0.0, 7.87, 20.26], [0.0, 4.51, 21.87], [1.59, 5.63, 21.81], [1.59, 6.76, 23.44], [-0.0, 7.87, 23.41], [-0.01, 4.58, 24.97], [1.59, 5.48, 24.81], [-4.77, 6.96, 7.78], [-3.18, 7.86, 7.55], [0.0, 9.01, 9.11], [1.59, 10.11, 9.15], [-4.77, 6.75, 10.76], [0.0, 12.38, 10.73], [0.0, 8.99, 12.33], [1.59, 10.12, 12.33], [1.59, 11.24, 13.92], [0.0, 12.37, 13.92], [-3.18, 4.5, 15.5], [1.59, 10.12, 15.5], [-4.77, 6.74, 17.09], [-3.18, 7.87, 17.09], [0.0, 8.99, 18.68], [1.59, 10.12, 18.68], [-4.77, 6.74, 20.28], [-0.0, 12.36, 20.26], [0.02, 8.99, 21.85], [1.6, 10.12, 21.86], [1.6, 11.2, 23.52], [0.01, 12.32, 23.38], [0.03, 8.93, 25.1], [1.54, 10.04, 25.04], [-1.59, 2.47, 7.78], [0.0, 3.36, 7.55], [3.18, 4.51, 9.11], [4.77, 5.61, 9.15], [-1.59, 2.26, 10.76], [3.18, 7.88, 10.73], [3.18, 4.5, 12.33], [4.77, 5.62, 12.33], [4.77, 6.74, 13.92], [3.18, 7.87, 13.92], [6.36, 4.5, 15.5], [4.77, 5.62, 15.5], [-1.59, 2.25, 17.09], [0.0, 3.37, 17.09], [3.18, 4.5, 18.68], [4.77, 5.62, 18.68], [-1.59, 2.25, 20.28], [3.18, 7.87, 20.28], [3.16, 4.5, 21.83], [4.76, 5.61, 21.88], [-1.59, 2.26, 23.47], [3.21, 7.88, 23.51], [3.17, 4.56, 24.84], [4.81, 5.55, 25.05], [5.82, 4.76, 48.45], [2.84, 2.54, 48.29], [1.66, 7.35, 47.83], [-0.49, 10.42, 46.49], [1.94, 10.35, 46.38], [5.18, 5.78, 46.4], [2.71, 5.91, 46.21], [-1.18, 11.66, 44.48], [6.0, 4.85, 44.4], [2.71, 2.42, 44.38], [-0.47, 10.29, 42.56], [2.86, 5.96, 42.53], [1.98, 10.54, 42.49], [5.87, 4.82, 40.68], [-4.4, 9.21, 40.61], [-1.21, 11.46, 40.53], [2.69, 2.57, 40.47], [-1.2, 8.29, 38.66], [-0.32, 10.46, 38.61], [2.71, 5.8, 38.59], [5.89, 4.67, 36.75], [2.86, 2.59, 36.73], [1.98, 7.17, 36.68], [-0.49, 10.44, 34.87], [1.96, 10.33, 34.81], [5.14, 5.84, 34.73], [2.69, 5.94, 34.66], [-1.2, 11.67, 32.85], [6.04, 4.84, 32.81], [2.71, 2.42, 32.78], [-0.41, 10.35, 30.84], [2.9, 5.91, 31.09], [-4.29, 6.2, 30.94], [5.98, 4.85, 28.7], [-4.2, 9.18, 28.85], [-1.24, 11.62, 28.91], [2.71, 2.61, 28.88], [-1.05, 7.21, 26.49], [-1.31, 11.57, 26.31], [2.62, 6.63, 27.1], [-0.54, 7.01, 48.45], [2.84, 9.29, 48.29], [-4.7, 9.59, 47.83], [-0.49, 3.68, 46.49], [1.94, 3.61, 46.38], [-1.18, 8.03, 46.4], [-3.65, 8.16, 46.21], [-1.18, 4.92, 44.48], [-0.36, 7.1, 44.4], [2.71, 9.17, 44.38], [-0.47, 3.55, 42.56], [-3.5, 8.21, 42.53], [1.98, 3.8, 42.49], [-0.49, 7.07, 40.68], [1.96, 6.96, 40.61], [-1.21, 4.71, 40.53], [2.69, 9.31, 40.47], [5.16, 6.05, 38.66], [-0.32, 3.72, 38.61], [-3.65, 8.05, 38.59], [-0.47, 6.92, 36.75], [2.86, 9.33, 36.73], [-4.38, 9.42, 36.68], [-0.49, 3.69, 34.87], [1.96, 3.59, 34.81], [-1.21, 8.08, 34.73], [-3.67, 8.19, 34.66], [-1.2, 4.92, 32.85], [-0.32, 7.09, 32.81], [2.71, 9.17, 32.78], [-0.48, 3.49, 30.98], [-3.6, 8.42, 31.0], [1.97, 3.79, 30.91], [-0.5, 7.04, 29.0], [1.97, 7.04, 29.29], [-1.2, 4.76, 29.02], [2.69, 9.4, 29.01], [4.89, 6.23, 26.85], [-0.0, 3.57, 27.26], [-3.47, 7.78, 27.04]], "largest_force_eV_per_A": 0.07}, "notes_on_the_results": {"warnings": ["The joined cell has rearranged, moving an atom of Se in Ga₂Se₃ by 1.6 Å, and another search could end elsewhere.", "The crystals have begun to react or mix, and the values include that. These atoms have lost at least half of their shortest bonds to their own crystal, and are bonded to the other: 1 Se of Ga₂Se₃ (from Ga to N)."]}, "run_times": ["structure search with the learned potential PET-MAD and D3 (224 atoms): 652 s on 16 vCPUs (AMD EPYC).", "r²SCAN+rVV10 potentials and edges of a bulk crystal in our DFT code, 2 runs (2 to 10 atoms): 6 to 39 s each on 16 vCPUs (AMD EPYC).", "HSE06 band edges of a bulk crystal in our DFT code, 2 runs (2 to 10 atoms): 4 to 19 s each on 16 vCPUs (AMD EPYC).", "r²SCAN+rVV10 relaxation of a slab in our DFT code, 3 runs (80 to 224 atoms): 100 to 1,301 s each on 16 vCPUs (Intel Xeon).", "r²SCAN+rVV10 single point of a slab in our DFT code, 3 runs (80 to 224 atoms): 92 to 538 s each on 16 vCPUs (Intel Xeon)."]}